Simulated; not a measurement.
{"film": "amorphous InGaZnO₄ (cooled at 3 K/ps)", "defect": "an oxygen vacancy", "series": "Oxygen vacancies in amorphous InGaZnO₄ (cooled at 3 K/ps), from site to site", "method": "Plane-wave PAW DFT in our DFT code, at the one k-point (¼, ¼, ¼) and at the film's own fixed lattice. r²SCAN found the structures, with the middle of a smooth cutoff at 330 eV in the searches and then at 540 eV. HSE06, DD-PBE0 and HISS are single points at those structures, at 510 eV. DD-PBE0 has 1/ε∞ = 0.275 of exact exchange, by the film's calculated ε∞, and HISS is a double range-separated hybrid. An even number of electrons was relaxed without spin, and then tested for a lower magnetic state in r²SCAN, but in the hybrids only at saddles with a narrow gap. \"HSE06, relaxed\" is no single point, but has each structure converged again in HSE06. At each charge DFT relaxed starting structures about the site, and for a full shell that stayed there a learned potential proposed more. The lowest form at the site was taken, which needn't be the lowest in the cell. Where hops were searched, it then settled, step by step, into any lower minimum that it reaches with its electrons kept, either over less than 0.2 eV or, if that minimum is no hop away, by a way no higher than its lowest hop. Values are for the settled form unless they say otherwise. A vacancy lies at that O site of the perfect film which is left over when all O are matched to those by the least movement, so it can move while trapped electrons stay on some of the same metals. An ionised one often settles at another site, and its main level then includes that move. Annealing, which wasn't done, would let an ionised one find lower sites and the glass close up further about it, and so raise its levels. A hop moves an O or H by over 1.5 Å to another site, or changes what an H is bonded to. It keeps any trapped electrons at every minimum and saddle on its way, and in r²SCAN has a barrier back of at least 0.15 eV. Its barrier is r²SCAN's highest saddle over the start, with no zero-point energy or correction for images. Where it has several, those within 0.1 eV of that one were tested too, and some lower ones, as where its prefactor is large. Its rate adds the waiting time over any of them that lengthens the wait by a quarter or more in some method. An untested one may still be the slowest. A rate is along that one way, and counts no time in any minimum but the start. A hop's end may fall further. A single hop may be undone, so these aren't the activation energies of diffusion. Climbing-image nudged elastic bands (NEBs) ran towards the likeliest neighbouring minima. A saddle was sought at each hump, and any that converged was relaxed down both sides, until saddles, or NEBs with no hump, joined the two ends, or a few rounds had run. The lowest hops found are given, with each sort of end in turn. Rates are from harmonic transition-state theory with quantum modes and no thermal expansion, times Skodje and Truhlar's tunnelling factor for a parabolic barrier. A prefactor is one saddle's rate divided by exp(−barrier/kT), so it includes the zero-point energy, which the barrier leaves out. Every method's rate has r²SCAN's prefactor, in which any other mode within 15 cm⁻¹ of zero counts as 15. The modes are the whole cell's, at the lower cutoff. Structures and charges are r²SCAN's. In, Ga and Zn count as bonded to O within 2.65, 2.35 and 2.5 Å, and to H within 2.45, 2.2 and 2.25. A bond to O is broken or made if it passes that by 0.15 Å on both sides. Coordinates are in Å from the O, the vacant site, the H or the middle of two H.", "film's_making": "The film is modelled by 8 cubic, periodic and stoichiometric cells of 168 atoms, with no surface and no hydrogen of their own. A learned potential cooled each from a melt, at 3 K/ps from 1,900 to 700 K, at no pressure. r²SCAN relaxed the cells to zero pressure, though a cube keeps a shear stress of about 1 GPa, and aged them: it put a vacancy (neutral, and +2) or a proton at each O, or a hydride beside each metal atom, relaxed, undid that and relaxed again, and kept any form that was over 0.04 eV lower with no O–O or metal–metal bond. A wider search can still find lower ones. A sputtered or ALD film isn't made so, and its structure may differ.", "known_errors": "At 34 sites r²SCAN's search was repeated with twice the effort and another seed. Of their 50 lowest barriers, 37 stayed within 0.05 eV. The rest moved by a median of 24%, and three several-fold, mostly as the defect began in another form. At the full cutoff and with opposite finite differences, 12 hops' r²SCAN prefactors moved by 0.08 of a decade (root mean square; 20%), but the harmonic approximation itself wasn't tested. Converged again in cells eight times as large, in r²SCAN at the lower cutoff, 61 barriers moved by 0.10 eV (root mean square; 12% of their mean), and most where the defect rearranges the film widely. Nine more had saddles whose filled level lay over r²SCAN's conduction edge or within 0.3 eV of it, and at least four of those ionised. Even with their electrons kept at the defect, the nine fell by 25% on average (17% in HSE06 at those structures), and two by over 75%. At the same structures, 31 r²SCAN barriers differed in VASP by 0.05 eV (root mean square; 6%). Against the RPA at the same structures, 36 barriers of defects with H were on average 12% lower in r²SCAN, and 7 to 8% in HSE06 and DD-PBE0, while HISS's scattered by 12%. For 24 of bare vacancies, the root mean square difference was 5% in HSE06 and DD-PBE0, 10% in r²SCAN and 14% in HISS. ", "lab_check": "We found no measured barrier or rate that is known to be this defect's, so these values are unchecked. Models of films' anneals and transistors' drift that were built on like calculations have missed their tests against measurements.", "cell": {"atoms": "In24 Ga24 Zn24 O96", "side_Å": 12.9, "film's_density_g/cm³": 5.88}, "site": "cell 6, site 88 (In2Zn2), an O that was chosen at random, apart from its cell's others", "charges": [{"charge": "+2", "start": {"vacant_O_site_in_the_perfect_film,_which_isn't_the_chosen_one": {"its_metals_(and_how_many_O_each_has)": "Ga at 1.86 Å (4 O), In at 2.24 Å (6 O), In at 2.31 Å (7 O)", "Bader_charge_e": -1.31, "electron's_potential_energy_over_the_mean_at_O_eV": 0.05}}, "search": "22 relaxations at neighbouring places, 62 NEBs and 70 saddles, after pooling with another search in this cell", "hops": [{"hop": "the vacancy moves", "saddles_on_the_way": 6, "film's_change": {"furthest_move": "O by 1.70 Å", "move_over_0.5_Å": "10 O, 4 Zn, 3 In and 1 Ga", "bonds_broken": "1 In–O, 3 Ga–O and 6 Zn–O", "bonds_made": "3 In–O, 3 Ga–O and 5 Zn–O"}, "saddle": {"its_unstable_mode_moves_most": "O", "moving_O's_metals": "Ga at 1.83 Å (4 O), Zn at 2.08 Å (5 O), In at 2.16 Å (5 O)", "atoms_within_3.5_Å_of_the_moving_O_xyz": "O 0.00 0.00 0.00; Ga -1.41 -0.59 -1.00; Zn 0.62 1.30 -1.50; In 0.91 -1.28 1.49; Ga -0.67 2.32 1.11; O -1.67 0.97 -1.91; O 0.88 2.60 -0.10; O -0.84 -2.12 2.02; O -2.65 -1.52 -0.02; O 1.50 0.34 2.65; O 2.58 -1.72 0.33; O 2.29 0.37 -2.20; Zn 2.63 -1.34 -1.47; O -1.58 -1.90 -2.33; O -1.75 1.50 2.57; Zn -1.47 -3.10 0.51", "imaginary_wavenumber_cm⁻¹": 91}, "end": {"metals_about_the_emptied_site": "InGaZn2"}, "end_over_the_start_eV": {"r²SCAN": 1.17, "HSE06": 1.17, "DD-PBE0": 1.16, "HISS": 1.13, "HSE06, relaxed": 1.15}, "barrier_eV": {"r²SCAN": 1.33, "HSE06": 1.3, "DD-PBE0": 1.29, "HISS": 1.23, "HSE06, relaxed": 1.29}, "barrier's_range_across_methods": {"eV": 0.1, "percent_of_their_mean": 8}, "zero-point_change_eV": 0.04, "rates": {"100 °C": {"prefactor_THz": 0.3, "log10_of_the_rate_per_second": {"r²SCAN": -6.5, "HSE06": -6.1, "DD-PBE0": -6.0, "HISS": -5.2, "HSE06, relaxed": -6.0}, "range_in_decades": 1.4}, "250 °C": {"prefactor_THz": 0.38, "log10_of_the_rate_per_second": {"r²SCAN": -1.3, "HSE06": -1.0, "DD-PBE0": -0.9, "HISS": -0.3, "HSE06, relaxed": -0.9}, "range_in_decades": 1.0}, "400 °C": {"prefactor_THz": 0.42, "log10_of_the_rate_per_second": {"r²SCAN": 1.6, "HSE06": 1.9, "DD-PBE0": 2.0, "HISS": 2.4, "HSE06, relaxed": 1.9}, "range_in_decades": 0.8}}}, {"hop": "the vacancy moves", "saddles_on_the_way": 3, "film's_change": {"furthest_move": "O by 1.92 Å", "move_over_0.5_Å": "6 O, 3 Zn, 1 Ga and 1 In", "bonds_broken": "1 In–O, 1 Ga–O and 3 Zn–O", "bonds_made": "2 In–O, 1 Ga–O and 5 Zn–O"}, "saddle": {"its_unstable_mode_moves_most": "O", "moving_O's_metals": "Ga at 1.78 Å (4 O), In at 2.10 Å (7 O)", "atoms_within_3.5_Å_of_the_moving_O_xyz": "O 0.00 0.00 0.00; Ga -0.26 1.50 0.94; In 0.16 -1.72 -1.20; Zn -2.02 1.12 -1.42; O 2.20 -0.85 -1.37; O -1.11 -0.22 -2.53; O 0.25 -2.63 1.12; O -1.56 2.41 0.00; In 2.77 -0.44 0.69; O 1.78 -0.46 2.43; O 1.06 2.89 0.50; O -0.56 1.54 2.72; Ga 2.46 0.85 -2.11", "imaginary_wavenumber_cm⁻¹": 134}, "end": {"metals_about_the_emptied_site": "InGaZn2"}, "end_over_the_start_eV": {"r²SCAN": 1.29, "HSE06": 1.38, "DD-PBE0": 1.39, "HISS": 1.46, "HSE06, relaxed": 1.36}, "barrier_eV": {"r²SCAN": 1.58, "HSE06": 1.68, "DD-PBE0": 1.68, "HISS": 1.71, "HSE06, relaxed": 1.62}, "barrier's_range_across_methods": {"eV": 0.13, "percent_of_their_mean": 8}, "zero-point_change_eV": 0.0, "rates": {"100 °C": {"prefactor_THz": 46.0, "log10_of_the_rate_per_second": {"r²SCAN": -7.7, "HSE06": -9.0, "DD-PBE0": -9.1, "HISS": -9.5, "HSE06, relaxed": -8.2}, "range_in_decades": 1.8}, "250 °C": {"prefactor_THz": 53.0, "log10_of_the_rate_per_second": {"r²SCAN": -1.5, "HSE06": -2.5, "DD-PBE0": -2.5, "HISS": -2.8, "HSE06, relaxed": -1.8}, "range_in_decades": 1.3}, "400 °C": {"prefactor_THz": 56.0, "log10_of_the_rate_per_second": {"r²SCAN": 1.9, "HSE06": 1.2, "DD-PBE0": 1.2, "HISS": 0.9, "HSE06, relaxed": 1.7}, "range_in_decades": 1.0}}}, {"hop": "the vacancy moves", "saddles_on_the_way": 5, "at_the_highest": "a rearrangement on the way", "film's_change": {"furthest_move": "O by 2.25 Å", "move_over_0.5_Å": "13 O, 3 Zn, 3 In and 1 Ga", "bonds_broken": "6 In–O, 2 Ga–O and 5 Zn–O", "bonds_made": "9 In–O, 4 Ga–O and 9 Zn–O"}, "saddle": {"its_unstable_mode_moves_most": "Ga", "moving_O's_metals": "Ga at 1.88 Å (4 O), In at 2.11 Å (5 O), Ga at 2.27 Å (5 O)", "atoms_within_3.5_Å_of_the_moving_O_xyz": "O 0.00 0.00 0.00; Ga -1.59 0.63 0.78; In 1.81 -0.11 1.07; Ga 1.17 0.82 -1.76; In -1.38 -2.05 -1.04; O 2.25 1.49 -0.37; O -2.72 -0.64 0.05; O 1.54 -0.90 -2.22; O -1.00 -2.77 0.99; O 0.02 2.00 -2.41; O 1.52 1.73 2.22; O -1.69 0.86 2.59; O -2.42 2.13 0.05; Ga 1.69 2.92 0.76; O -2.25 -0.34 -2.62"}, "end": {"metals_about_the_emptied_site": "In2Ga"}, "end_over_the_start_eV": {"r²SCAN": 1.36, "HSE06": 1.47, "DD-PBE0": 1.51, "HISS": 1.72}, "barrier_eV": {"r²SCAN": 1.68, "HSE06": 1.76, "DD-PBE0": 1.79, "HISS": 1.92, "HSE06, relaxed": 1.74}, "barrier's_range_across_methods": {"eV": 0.24, "percent_of_their_mean": 13}, "notes": ["At the end, relaxing in HSE06 led to another structure, with a move of 0.5 Å, so that has no value.", "It has no rates, as the start or the saddle has another imaginary mode, or the saddle none."]}]}, {"charge": "0", "start": {"vacant_O_site_in_the_perfect_film": {"its_metals_(and_how_many_O_each_has)": "Zn at 2.02 Å (4 O), In at 2.07 Å (6 O), Zn at 2.10 Å (5 O), In at 2.12 Å (5 O)", "Bader_charge_e": -1.27, "electron's_potential_energy_over_the_mean_at_O_eV": 0.22}, "trapped_electrons": {"of_the_highest_filled_level": "In with 5 O has 17% (and gains 0.61 e), In with 3 O has 15% (and gains 0.54 e)", "closest_of_those_metals": "In–In at 2.86 Å, against 3.22 in the perfect film"}}, "search": "14 relaxations at neighbouring places, 12 NEBs and 12 saddles", "ionising": "It can give electrons to the conduction band. In r²SCAN the lowest such way found has its top 0.69 eV over the start. That is only an upper bound, and has no rate, since the band lies well over its true edge at this k-point.", "hops": "None with a converged saddle and its electrons trapped all the way was found within about 3.5 eV, which doesn't show that there is none."}], "note_on_the_runs": "A run of rough relaxations has up to four, with the time of all and the steps of the longest.", "run_times": ["rough r²SCAN relaxations of a search, in our DFT code, 12 runs (167 atoms): 50 to 493 s each on 8 vCPUs (AMD EPYC).", "rough r²SCAN bands, with their saddles and descents, in our DFT code, 74 runs (167 atoms): 115 to 1,437 s each on 8 vCPUs (AMD EPYC, AMD EPYC 9755, Intel Xeon).", "a rough r²SCAN saddle and its descents, in our DFT code, 5 runs (167 atoms): 228 to 366 s each on 4 vCPUs (AMD EPYC, AMD EPYC 9755).", "r²SCAN saddle search and single point, in our DFT code, 4 runs (167 atoms): 206 to 339 s each on 8 vCPUs (AMD EPYC, AMD EPYC 9755, Intel Xeon).", "single points in HSE06, DD-PBE0, HISS, with the search for lower states, in our DFT code, 6 runs (167 atoms): 37 to 53 s each on one H100.", "HSE06 saddle search and single point, in our DFT code, 3 runs (167 atoms): 29 to 69 s each on one H100.", "r²SCAN relaxation and single point, in our DFT code, 3 runs (167 atoms): 167 to 281 s each on 8 vCPUs (AMD EPYC, AMD EPYC 9755, Intel Xeon).", "HSE06 relaxation and single point, in our DFT code, 3 runs (167 atoms): 24 to 31 s each on one H100.", "the whole cell's rough r²SCAN force constants, by finite differences, in our DFT code, 5 runs (167 atoms): 167 to 184 s each on one H100.", "single points in r²SCAN, HSE06, DD-PBE0, HISS, with the search for lower states, in our DFT code, 3 runs (167 atoms): 40 to 49 s each on one H100."]}